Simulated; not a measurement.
{"title": "Diffusion of P through Pt, as an interstitial", "series": ["Light impurities in Pt, between the sites", "P in elemental metals, between the sites"], "method": "Plane-wave PAW DFT in VASP 6.6.1, in a neutral periodic cell of the ideal crystal, of fixed size, with no spin–orbit coupling. The supercells have no spin, though PBEsol tested the guest's main structures for a moment. The learned potentials PET-OMat-S 1.0 and PET-MAD-S 1.6 proposed structures and shaped the optimiser's steps, and give none of the values. r²SCAN relaxed them with quicker settings: a coarse 2×2×2 k-mesh, a smearing of 0.2 eV, a cutoff of 400 eV, and softer PAW datasets, some with fewer semicore shells. Those also gave the guest's force constants, by central differences with the host held still. Its final energies are single points at 500 eV, with the recommended or harder datasets, on a 5×5×5 mesh in the coarse mesh's density (Harris's energy), extrapolated from a smearing of 0.1 eV to none. For those each structure was given any symmetry that it had within 0.1 Å, and stretched to those datasets' lattice, which was relaxed at 800 eV. r²SCAN+rVV10, PBEsol and RPBE gave single points at those structures on the coarse mesh, stretched to each one's own lattice (for r²SCAN+rVV10 only to first order, by the pressure), and take r²SCAN's correction for the mesh and its force constants. Each relaxed its own gases and elements.", "search": "Between them the potentials found 5 forms and tried 52 paths. r²SCAN's runs on those that could matter numbered 4 for single points, 1 for relaxations and 1 for searches for saddles. Each new saddle that converged was followed down to its ends. Twenty random cases were searched again, harder and from another seed but with the same potentials. They gave no path that was over 0.02 eV (1%) lower. The guest may push out a host atom that stays near, but the crystal has no other defect. In a real film, grain boundaries are often much faster than the lattice.", "definitions": "A migration barrier is the highest saddle of the lowest path found on which the guest can travel without end in those directions, over its lowest form. Directions are on the conventional cell's three axes. The diffusivity is a lone interstitial's, from harmonic transition-state theory for each hop found, summed over the crystal's network of them. It counts only the guest's own vibrations, and leaves out the host's, tunnelling, recrossing, expansion, melting and changes of phase. The theory fails where a barrier is under a few kT, and an error of 0.1 eV is 0.75 decades at 400 °C. The activation energy and D₀ are those of the tangent to ln D against 1/kT. The permeability is the interstitials' steady flux times a film's thickness, with 1 bar of each named gas on one side and no guest on the other. It assumes a dilute solution, surfaces in equilibrium with the gases, and that no compound of the guest forms, so under a reactive gas it's only a coefficient, to be scaled down to the guest's real activity. A relaxation volume is the defect's swelling of the crystal at a fixed shape: the rise in the cell's pressure times its volume, over the bulk modulus for an even scaling of the perfect crystal. A free crystal's can differ much where the crystal is anisotropic or its atoms shift under pressure, and a small one even in sign. The strain energy is roughly what the even swelling would release, and hasn't been taken off.", "known_errors": "We found no sound measurement for this sort of guest and host, so these values are unchecked. In tests, a still finer mesh moved barriers by up to 0.04 eV (3%) in eight cases, harder datasets at 600 eV by up to 0.01 eV (1%) in six, and a self-consistent density by as much in five. The fine mesh's own correction can be 0.2 eV (about 10%), so the path that the coarse one chose may not be quite the lowest. The cell's size wasn't tested. Relaxation volumes come from the coarse mesh, and were up to 12% off for five interstitials, and probably about 20% for copper's vacancy, though one doubtful test gave 50%. A hop that seemed to lie well under the highest had only one single point, which can miss its top.", "doubts": ["In tests with spin in another program, r²SCAN gave this crystal moments, alone or around a vacancy, which are probably an error of that functional. These runs leave them out.", "Some of these results are doubtful; see the notes after them."], "host": {"name": "Pt", "structure": "face-centred cubic", "space_group": "Fm-3m (225)", "r²SCAN lattice constants, Å": [3.944, 3.944, 3.944], "r²SCAN bulk modulus, under a uniform stretch with no relaxation, GPa": 271, "supercell": "108 sites, about 12 Å or more from their images"}, "traps": "In r²SCAN, a vacancy binds this guest by 1.08 eV. With vacancies in equilibrium, r²SCAN has only about 10^-5 of the guests as interstitials at 400 °C. So a measured diffusivity would be that much lower, unless the guest moves faster with vacancies, which wasn't calculated. Such traps lower the effective diffusivity, but not the steady permeation by interstitials.", "values": {"migration barrier in all three dimensions, eV": {"static": {"r²SCAN": 1.12, "r²SCAN+rVV10": 1.14, "PBEsol": 1.15, "RPBE": 1.03}, "with zero-point energies": {"r²SCAN": 1.11, "r²SCAN+rVV10": 1.13, "PBEsol": 1.13, "RPBE": 1.01}}, "agreement": "r²SCAN, r²SCAN+rVV10, PBEsol and RPBE put the lowest static barrier from 1.03 to 1.15 eV, a spread of 11% of r²SCAN's value.", "diffusivity": {"log₁₀ D, with D in m²/s": {"100 °C": {"r²SCAN": -21.3, "r²SCAN+rVV10": -21.6, "PBEsol": -21.7, "RPBE": -20.0}, "400 °C": {"r²SCAN": -14.5, "r²SCAN+rVV10": -14.7, "PBEsol": -14.8, "RPBE": -13.8}, "800 °C": {"r²SCAN": -11.4, "r²SCAN+rVV10": -11.5, "PBEsol": -11.6, "RPBE": -11.0}}, "activation energy at 400 °C, eV": {"r²SCAN": 1.12, "r²SCAN+rVV10": 1.14, "PBEsol": 1.15, "RPBE": 1.03}, "log₁₀ D₀ at 400 °C, with D₀ in m²/s": {"r²SCAN": -6.2, "r²SCAN+rVV10": -6.2, "PBEsol": -6.2, "RPBE": -6.2}}, "log₁₀ of the permeability, in atoms m⁻¹ s⁻¹": {"under P₂": {"100 °C": {"r²SCAN": 8.1, "r²SCAN+rVV10": 8.4, "PBEsol": 5.2, "RPBE": 6.4}, "400 °C": {"r²SCAN": 12.4, "r²SCAN+rVV10": 12.5, "PBEsol": 10.7, "RPBE": 11.4}, "800 °C": {"r²SCAN": 14.4, "r²SCAN+rVV10": 14.5, "PBEsol": 13.4, "RPBE": 13.8}}, "under PH₃ and H₂": {"100 °C": {"r²SCAN": 1.8, "r²SCAN+rVV10": 2.0, "PBEsol": -2.4, "RPBE": 2.3}, "400 °C": {"r²SCAN": 11.3, "r²SCAN+rVV10": 11.4, "PBEsol": 8.9, "RPBE": 11.5}, "800 °C": {"r²SCAN": 15.8, "r²SCAN+rVV10": 15.9, "PBEsol": 14.3, "RPBE": 15.9}}}}, "the lowest form, in r²SCAN": {"form": "The guest lies 1.97 Å from the nearest site, which is one of Pt.", "guest's nearest atoms' distances, Å": {"Pt": [2.2, 2.2, 2.2, 2.2, 2.2, 2.2]}, "guest's Bader charge, e": 1.03, "guest's Bader volume, Å³": 7.8, "quanta of the guest's vibrations, meV": [54, 54, 54], "relaxation volume, Å³": 20.5, "strain energy of the fixed cell, eV": 0.21, "atoms around the guest (x y z from it, Å)": "Pt 0.00 -2.20 0.00; Pt -2.20 0.00 0.00; Pt 0.00 0.00 -2.20; Pt 0.00 0.00 2.20; Pt 2.20 0.00 0.00; Pt 0.00 2.20 0.00; Pt -1.99 -1.99 -1.99; Pt -1.99 -1.99 1.99; Pt 1.99 -1.99 -1.99; Pt 1.99 -1.99 1.99; Pt -1.99 1.99 -1.99; Pt -1.99 1.99 1.99; Pt 1.99 1.99 -1.99; Pt 1.99 1.99 1.99"}, "the highest saddle for travel in all three dimensions, in r²SCAN": {"on a hop in which": "the guest moves 1.7 Å", "form": "The guest lies 1.61 Å from the nearest site, which is one of Pt.", "guest's nearest atoms' distances, Å": {"Pt": [2.1, 2.1, 2.1, 2.32, 2.72, 2.72, 2.72]}, "guest's Bader charge, e": 1.17, "guest's Bader volume, Å³": 8.4, "quanta of the guest's vibrations across the path, meV": [66, 66], "relaxation volume, Å³": 22.7, "strain energy of the fixed cell, eV": 0.26, "atoms around the guest (x y z from it, Å)": "Pt 0.84 -1.73 -0.84; Pt -1.73 0.84 -0.84; Pt 0.84 0.84 1.73; Pt -1.34 -1.34 1.34; Pt 0.59 0.59 -2.59; Pt 2.59 0.59 -0.59; Pt 0.59 2.59 -0.59; Pt -1.37 -1.37 -2.60; Pt 2.60 -1.37 1.37; Pt -1.37 2.60 1.37"}, "path": {"about": "These hops can be repeated without end, with any steps between forms that differ by under 0.35 Å, which are taken to have no barrier and aren't listed. Energies here are r²SCAN's with the quicker settings, which can be 0.1 eV or more off, over form A, which is the lowest. A form with no energy wasn't fully relaxed in DFT, and its shape may be a learned potential's.", "forms": {"A": {"energy, eV": 0.0, "form": "The guest lies 1.97 Å from the nearest site, which is one of Pt.", "guest's nearest atoms' distances, Å": {"Pt": [2.2, 2.2, 2.2, 2.2, 2.2, 2.2]}}, "B": {"energy, eV": null, "form": "The guest lies 1.7 Å from the nearest site, which is one of Pt.", "guest's nearest atoms' distances, Å": {"Pt": [2.13, 2.13, 2.13, 2.13]}}}, "hops": [{"from": "A", "to": "B", "in which": "the guest moves 1.7 Å", "top, eV": 1.17}, {"from": "B", "to": "A", "in which": "the guest moves 1.7 Å", "top, eV": 1.17}]}, "notes_on_the_results": {"doubts": ["The fixed cell holds 0.26 eV of strain with the highest saddle, and in a larger one its energy would probably be lower by half of that or more."]}, "run_times": ["a perfect crystal, relaxed in r²SCAN in VASP, 3 runs (1 atoms): 50 to 105 s each on 32 vCPUs (AMD EPYC).", "a perfect crystal, relaxed in PBEsol in VASP, 2 runs (1 atoms): 38 to 56 s each on 32 vCPUs (AMD EPYC).", "a perfect crystal, relaxed in RPBE in VASP, 2 runs (1 atoms): 44 to 72 s each on 32 vCPUs (AMD EPYC).", "a perfect crystal, relaxed in r²SCAN+rVV10 in VASP, 2 runs (1 atoms): 81 to 87 s each on 32 vCPUs (AMD EPYC).", "a reference gas, relaxed in r²SCAN in VASP, with its vibrations, 3 runs (2 to 4 atoms): 186 to 377 s each on 16 vCPUs (AMD EPYC).", "a reference gas, relaxed in PBEsol in VASP, with its vibrations, 3 runs (2 to 4 atoms): 65 to 195 s each on 16 vCPUs (AMD EPYC, Intel Xeon).", "a reference gas, relaxed in RPBE in VASP, with its vibrations, 3 runs (2 to 4 atoms): 90 to 153 s each on 16 vCPUs (AMD EPYC).", "a reference gas, relaxed in r²SCAN+rVV10 in VASP, with its vibrations, 3 runs (2 to 4 atoms): 446 to 859 s each on 16 vCPUs (AMD EPYC).", "single points in r²SCAN and r²SCAN+rVV10 in VASP, with Bader charges by critic2, and r²SCAN's levels on the fine mesh, 3 runs (108 to 109 atoms): 1,646 to 2,818 s each on 32 vCPUs (AMD EPYC, Intel Xeon).", "a PBEsol single point in VASP, on the coarse mesh, 3 runs (108 to 109 atoms): 747 to 1,378 s each on 16 vCPUs (AMD EPYC).", "a RPBE single point in VASP, on the coarse mesh, 3 runs (108 to 109 atoms): 846 to 964 s each on 16 vCPUs (AMD EPYC, Intel Xeon).", "a search for forms and paths with the learned potential PET-OMat-S 1.0, which only proposes structures (109 atoms): 418 s on 8 vCPUs (AMD EPYC).", "a search for forms and paths with the learned potential PET-MAD-S 1.6, which only proposes structures (109 atoms): 921 s on 8 vCPUs (AMD EPYC).", "the choice of the next runs, with any further paths from the learned potential PET-OMat-S 1.0, 3 runs: 2 s each on 4 vCPUs (AMD EPYC).", "a r²SCAN single point in VASP, to screen a proposed structure, 4 runs (109 atoms): 727 to 1,647 s each on 16 vCPUs (AMD EPYC, Intel Xeon).", "a r²SCAN relaxation in VASP, with the guest's force constants (109 atoms): 2,435 s on 32 vCPUs (AMD EPYC).", "a r²SCAN search for a saddle in VASP, with the guest's force constants and a descent to its ends (109 atoms): 8,310 s on 32 vCPUs (AMD EPYC).", "PBEsol single points in VASP, with and without spin, 2 runs (109 atoms): 1,984 to 2,013 s each on 16 vCPUs (AMD EPYC, Intel Xeon)."]}